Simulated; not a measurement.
{"property": "local vibrational modes of a defect", "host": "α-Al₂O₃", "formula": "Al2O3", "defect": "C on a site of Al paired with Si on a site of Al", "symbol": "C_Al–Si_Al", "charge": "+1", "space_group_of_the_host": "R-3c", "series": ["Local modes of C on a site of Al paired with another defect, in α-Al₂O₃", "Local modes of C_Al–Si_Al in α-Al₂O₃, by charge", "Local modes of C_Al–Si_Al(+1) across hosts"], "method": "Every value is calculated by DFT, and not measured, in the plane-wave PAW program VASP 6.6.1, and is in the meta-GGA r²SCAN unless it's under another method's name. The cell has 80 sites, on the lattice of r²SCAN in our DFT code, with one mean-value k-point, a cutoff of 500 eV and the PAW files Al, C_GW_new, O_GW_new and Si. Its charge has a uniform background, and its forces no correction for that. Each run began with a rough one in PBEsol, from neutral atoms, whose mismatch in charge can set off a BRMIX warning there. The form and spin that it starts from were the lowest at this charge in HSE06, in a search of many sites, shapes and spins in our DFT code, on an earlier build, in which this charge is stable for some Fermi levels. That leaves out states whose carrier spreads into the host's bands. Such a search misses a lower form in about 4% of cases. r²SCAN relaxed that start, and moved each light atom (C#1 and Si#2) by ±0.02 Å along three axes. The other force constants began as the perfect supercell's in r²SCAN, with guessed springs for new bonds. Those that a local mode needs were then calculated, by further moves along it, until at least 95% of it lay along calculated moves. That analysis is by our own code. To compare methods, the screened hybrid HSE06 and the GGAs PBEsol and RPBE were each set to relax the defect in that cell, and to move it there along the highest of those modes, up to three (only the highest of a degenerate set), allowing for a small change in their shape. All keep that one lattice. Each method's own would change its values. There is no dispersion term, spin–orbit coupling, temperature or zero-point expansion of the lattice.", "lab_check": "For modes of heavier atoms, r²SCAN passed a check against 45 measured lines in semiconductors, with none in an oxide. It found no mode for one. Its harmonic values of the rest were 2.0% off on average and 9% at worst, and its changes between defects in one host were 8% off, with the right sign in 269 of the 270 that were over 3%. HSE06 was about 2% off, and PBEsol and RPBE 3 to 4% too low. Over both H and heavier atoms, 45 isotope shifts were 4.6% off. Most of the measured lines were read in abstracts, reviews and tables, and no mode in a gap of the host's bands was among them.", "known_error": "In 95 defects in oxides, nitrides and other crystals with wide gaps, a cell of about twice this size changed local modes by 0.5% on average and 2.6% at most, but for one that relaxed otherwise. A 2×2×2 k-mesh changed those of about 120 defects by 0.2% on average and 3% at most. Harder PAW files at 950 eV changed 115 defects' modes by 0.5% on average and 7% at most. Moving every atom changed three defects' by at most 0.2%. A mode near a band's edge can count as local in one cell and not in another, and one can be missed if it's weakly localised, above all in a gap, or if it lies mostly on a displaced neighbour. Under 1,000 cm⁻¹ HSE06's values, which come from its forces, are now and then rough. ", "definitions": "A local mode here lies outside the perfect crystal's phonon bands (over 1% above their top, or in a gap and 2.5% clear of them), and has at least 30% of its kinetic energy on the light atoms and their neighbours. The defect's other atoms may have modes of their own, which are given apart, and only where they were calculated and lie over 2% above the bands. The point group is that of the atoms within about 3 Å of the defect, to 0.05 Å. Modes that it makes degenerate are given as one, at their mean, since the cell's shape and its k-points can split them, and can lower the point group too. Wavenumbers are harmonic unless they're called anharmonic, and are for each element's commonest isotope. Whether a mode shows in infrared absorption or Raman scattering isn't calculated. A light atom's force constants and own wavenumbers are with every other atom held, along its three principal axes, and aren't lines of a spectrum. Its quartiles are those of the wavenumbers among which its kinetic energy along that axis is shared once all atoms move. Inside the host's bands these are rough, since they rest mostly on the perfect crystal's force constants, and are no sharp lines. A small v is a vacancy.", "structure_in_r²SCAN": {"shape": "One C lies between the sites, with 3 O at 1.40 Å. One Si lies on a 6-fold site of Al, with 6 O at 1.76 to 1.88 Å. A 6-fold site of Al is empty, 1.10 Å from the C and 2.46 Å from the Si. Those two atoms are 3.56 Å apart.", "point_group": "C3", "atoms_Å": {"C#1": "0.000 0.000 0.000", "Si#2": "0.001 0.000 -3.555", "O#3": "0.735 -1.168 -0.226", "O#4": "-1.381 -0.051 -0.226", "O#5": "0.645 1.223 -0.226", "O#6": "-0.730 1.280 -2.590", "O#7": "-0.742 -1.273 -2.590", "O#8": "1.476 -0.007 -2.590", "O#9": "0.873 1.319 -4.576", "O#10": "0.707 -1.414 -4.576", "O#11": "-1.578 0.097 -4.576"}, "largest_force_left_eV/Å": 0.006}, "electrons_in_r²SCAN": {"net_spin_μB": 1, "moments_in_the_atoms'_spheres_μB": {"C#1": 0.52, "O#3": 0.05, "O#4": 0.05, "O#5": 0.05}, "least_gap_within_one_spin_at_the_k_point_eV": 4.54, "energies_of_other_net_spins_above_it_unrelaxed_eV": {"3 μB": 7.47}}, "top_of_the_host's_phonon_bands_in_r²SCAN": "877 cm⁻¹, from the force constants of a perfect cell of 190 sites. Those lack the long-range field of the longest longitudinal optical waves, which may lie higher, or in a gap. Without that field a gap among the optical bands can also close, and a mode in it then isn't listed.", "local_modes": [{"r²SCAN_wavenumber_cm⁻¹": 1103, "degeneracy": 2, "split_in_this_cell_into_cm⁻¹": [1105, 1101], "lies": "26% above the host's phonon bands", "shares_of_its_kinetic_energy": {"C#1": 0.72, "O#3": 0.07, "O#4": 0.07, "O#5": 0.07}, "isotopes_in_r²SCAN": [{"change": "¹³C in place of ¹²C at C#1", "wavenumber_cm⁻¹": 1072, "shift_cm⁻¹": -31.0}], "by_method_cm⁻¹": {"r²SCAN": 1105, "HSE06": 1156, "PBEsol": 1112, "RPBE": 1091}, "methods'_range_as_%_of_their_mean": 5.8}], "light_atoms_in_r²SCAN": [{"atom": "C#1", "neighbours_Å": {"O#3": 1.398, "O#4": 1.4, "O#5": 1.401}, "principal_axes": [{"axis": "0.62 -0.79 0.00", "force_constant_eV/Å²": 41.9, "own_wavenumber_cm⁻¹": 974, "quartiles_cm⁻¹": [780, 1110, 1110]}, {"axis": "-0.79 -0.62 0.00", "force_constant_eV/Å²": 41.6, "own_wavenumber_cm⁻¹": 971, "quartiles_cm⁻¹": [780, 1100, 1100]}, {"axis": "0.00 0.00 1.00", "force_constant_eV/Å²": 14.9, "own_wavenumber_cm⁻¹": 582, "quartiles_cm⁻¹": [380, 550, 690]}]}, {"atom": "Si#2", "neighbours_Å": {"O#6": 1.761, "O#7": 1.762, "O#8": 1.762, "O#10": 1.882, "O#9": 1.882, "O#11": 1.883}, "principal_axes": [{"axis": "0.13 -0.99 -0.01", "force_constant_eV/Å²": 29.2, "own_wavenumber_cm⁻¹": 532, "quartiles_cm⁻¹": [320, 530, 630]}, {"axis": "0.99 0.13 -0.01", "force_constant_eV/Å²": 29.1, "own_wavenumber_cm⁻¹": 531, "quartiles_cm⁻¹": [320, 530, 630]}, {"axis": "-0.01 0.01 -1.00", "force_constant_eV/Å²": 23.0, "own_wavenumber_cm⁻¹": 473, "quartiles_cm⁻¹": [310, 440, 550]}]}], "bonds_by_method_Å": {"mean from C#1 to O#3, O#4 and O#5": {"r²SCAN": 1.4, "HSE06": 1.389, "PBEsol": 1.395, "RPBE": 1.402}, "mean from Si#2 to O#6, O#7 and O#8": {"r²SCAN": 1.762, "HSE06": 1.76, "PBEsol": 1.766, "RPBE": 1.767}}, "host_crystal": {"primitive_cell_Å": ["-4.7596 0.0000 0.0000", "2.3798 -4.1219 0.0000", "-2.3798 1.3740 4.3321"], "supercell_matrices": {"80 sites": [[-2, -2, 0], [-2, 0, 0], [0, 0, -2]]}}, "run_times": ["r²SCAN relaxation, force constants and local modes, in VASP, in the small cell (80 atoms): 2,486 s on 16 vCPUs (AMD EPYC).", "HSE06 relaxation and displacements, in VASP, in the small cell (80 atoms): 1,579 s on 32 vCPUs (AMD EPYC).", "PBEsol relaxation and displacements, in VASP, in the small cell (80 atoms): 361 s on 16 vCPUs (AMD EPYC).", "RPBE relaxation and displacements, in VASP, in the small cell (80 atoms): 288 s on 16 vCPUs (AMD EPYC).", "r²SCAN single point at another spin, in VASP, in the small cell (80 atoms): 220 s on 16 vCPUs (Intel Xeon)."]}